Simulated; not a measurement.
{"property": "ideal shear strength", "host": "Ge", "host_structure": "hexagonal-diamond", "load": "shear on (0 0 0 1) along [2 -1 -1 0]", "series": ["Ideal strengths of hexagonal-diamond Ge", "The ideal strength of hexagonal-diamond crystals in shear on (0 0 0 1) along [2 -1 -1 0]"], "definition": "The crystal's (0 0 0 1) planes, whose normal is z, are sheared evenly towards [2 -1 -1 0], which is x, with its atoms and the other five stresses relaxed. The ideal strength is the first peak of the true stress against the engineering strain, along a path that keeps the cell's periodicity and the symmetry that the load leaves. It is an upper bound for a crystal with no defects, and real ones usually fail far below it.", "method": "r²SCAN, PBEsol and RPBE each relaxed the crystal and followed its own path, in VASP 6.6.1 (a patched build), in a cell of 4 atoms with 1,152 k-points and Gaussian smearing of 0.1 eV. All values are from plane waves to 600 eV and the PAW dataset Ge_d_GW. Stresses were corrected for the basis's Pulay stress. An optimiser of ours relaxed whatever the load's symmetry leaves free, until what was left should change the stress by about 1% or 0.02 GPa, though a point, even the peak, can be some 6% high where the crystal is about to give way. The highest point was then nudged, within that symmetry, and relaxed again more tightly. A fall of under 2% or 0.03 GPa isn't counted as a peak. The peak is the highest calculated point, so its strain can be off by half a step, and its stress can be about 2% low. HSE06 is a single point at r²SCAN's peak, on 81 k-points. Its stress is the slope of its energy along that path, with r²SCAN's change to the finer mesh added, so it only estimates its own peak. The runs had no spin, and at the highest stress a start from parallel moments found no lower state. r²SCAN's path was tested near its highest stress, and further back if it was unstable there. The test took the phonons by finite displacements (Phonopy), at the 8 wavevectors of a supercell of 32 atoms with 30 k-points, and long waves in every direction from the elastic constants under that stress. It misses instabilities at other wavevectors, and any that has healed by that strain. Wavevectors are in the conventional cell's reciprocal vectors. Gaps are those on the k-mesh. There is no spin–orbit coupling, zero-point motion or temperature.", "known_errors": "On the cases calculated so far, the main method missed its check against published measurements, most of them taken from abstracts or at second hand: a crystal's lowest limit in shear differed from the stress at an indenter's first pop-in by 38% (1.9 GPa) at the median of 22 crystals, and was the higher in 12, and the order was right in 83% of the pairs whose measurements differ by over 30%. In a sample of cases, a finer k-mesh with less smearing moved most peaks by under 1%, but several metals' by up to 7%. Where a curve pauses, the mesh can also decide whether that pause counts as the first peak, and so change the value severalfold. Single points in a second code, our DFT code, on the same structures gave most peak stresses within 2%, and all over 1 GPa within 6%. Where PBEsol's peak was estimated in the same way as HSE06's, as a test, it missed that functional's own by 1% at the median, but by over 10% in a few cases.", "peak_stress_GPa": {"r2SCAN": 7.12, "PBEsol": 5.51, "RPBE": 5.46, "HSE06": 7.59}, "agreement": "The methods span 2.13 GPa, or 33% of their mean size.", "strain_at_the_peak_percent": {"r2SCAN": 24.5, "PBEsol": 21.0, "RPBE": 22.9}, "how_the_path_ends": {"r2SCAN, PBEsol and RPBE": "The stress passes through a smooth peak."}, "earlier_instability": "In r²SCAN no tested phonon or long wave is clearly unstable at a strain of 21.0%, where the stress is 97% of its highest.", "peak_stress_over_modulus_under_this_load_r2SCAN": 0.16, "unstrained_crystal": {"space_group": "P6_3/mmc (194)", "conventional_cell_to_which_the_indices_refer": {"r2SCAN": {"a_ang": 4.0, "c_ang": 6.609, "gamma": 120.0}, "PBEsol": {"a_ang": 3.997, "c_ang": 6.593, "gamma": 120.0}, "RPBE": {"a_ang": 4.098, "c_ang": 6.754, "gamma": 120.0}}, "modulus_under_this_load_from_the_elastic_constants_r2SCAN_GPa": 44, "the_same_from_a_parabola_through_the_path's_first_three_points_r2SCAN_GPa": 45, "structure_r2SCAN": {"cell_ang": [[4.0, 0.0, 0.0], [-2.0, 3.464, 0.0], [0.0, 0.0, 6.609]], "atoms_ang": ["Ge 0.000 2.309 0.010", "Ge 2.000 1.155 3.314", "Ge 0.000 2.309 2.482", "Ge 2.000 1.155 5.787"]}}, "path_r2SCAN": {"columns": ["strain_percent", "stress_GPa", "energy_meV_per_atom", "volume_change_percent", "strain_along_z_percent", "the_Ge–Ge_bond_that_stretches_most_ang", "gap_eV"], "rows": ["0.0 | 0.0 | 0.0 | 0.0 | 0.0 | 2.455 | 0.08", "1.4 | 0.62 | 0.6 | 0.0 | 0.0 | 2.459 | 0.07", "3.5 | 1.55 | 3.9 | 0.0 | 0.0 | 2.466 | 0.0", "7.0 | 3.04 | 15.4 | 0.0 | 0.0 | 2.477 | 0.0", "10.5 | 4.4 | 34.1 | 0.0 | 0.1 | 2.489 | 0.0", "14.0 | 5.57 | 59.4 | -0.1 | 0.2 | 2.5 | 0.0", "17.5 | 6.4 | 90.0 | -0.2 | 0.2 | 2.511 | 0.0", "21.0 | 6.91 | 124.0 | -0.4 | 0.2 | 2.519 | 0.0", "24.5 | 7.12 | 159.9 | -0.7 | 0.2 | 2.527 | 0.0", "26.2 | 7.08 | 178.0 | -0.8 | 0.1 | 2.53 | 0.0", "28.0 | 6.86 | 195.9 | -1.0 | 0.0 | 2.532 | 0.0"]}, "tests_of_stability_r2SCAN": {"columns": ["strain_percent", "lowest_phonon", "stiffness_of_the_softest_long_wave_GPa"], "rows": ["21.0 | 1.19 THz at q = (0, 0, 0.5) | 10.3"]}, "path_PBEsol_strain_percent_and_stress_GPa": "0.0 0.0; 1.4 0.55; 3.5 1.36; 7.0 2.65; 10.5 3.78; 14.0 4.64; 17.5 5.24; 21.0 5.51; 24.5 5.45; 28.0 4.97", "path_RPBE_strain_percent_and_stress_GPa": "0.0 0.0; 1.4 0.5; 3.5 1.25; 7.0 2.47; 10.5 3.57; 14.0 4.46; 17.5 5.07; 21.0 5.41; 22.9 5.46; 24.5 5.43; 26.2 5.29; 28.0 5.1", "at_the_highest_stress_r2SCAN": {"space_group": "C2/c (15)", "stresses_xx_yy_zz_yz_xz_xy_GPa_tension_positive": [0.01, -0.01, 0.02, 0.0, 7.12, 0.0], "bonds_in_the_cell_with_their_lengths_unstrained_and_here_ang": ["2 Ge–Ge: 2.45 to 2.53", "2 Ge–Ge: 2.47 to 2.53", "2 Ge–Ge: 2.45 to 2.46", "2 Ge–Ge: 2.45 to 2.42"], "structure": {"cell_ang": [[3.918, 0.0, 0.0], [-1.959, 3.506, 0.0], [1.619, 0.0, 6.623]], "atoms_ang": ["Ge -0.065 2.361 0.037", "Ge 2.704 1.144 3.349", "Ge 0.676 2.361 2.460", "Ge 3.445 1.144 5.771"]}}, "gaps_there_on_HSE06's_mesh_eV": {"HSE06": 0.0, "r2SCAN": 0.0}, "run_times": ["r²SCAN relaxation of the crystal, in VASP (4 atoms): 521 s on 16 vCPUs (Intel Xeon).", "r²SCAN relaxations along the path, in VASP, 3 runs (4 atoms): 704 to 1,379 s each on 16 vCPUs (AMD EPYC).", "r²SCAN single point at the peak, and a trial of moments, in VASP (4 atoms): 799 s on 16 vCPUs (AMD EPYC).", "HSE06 single point at the peak, in VASP (4 atoms): 784 s on 32 vCPUs (Intel Xeon).", "r²SCAN single point at the peak, in VASP (4 atoms): 30 s on 16 vCPUs (AMD EPYC).", "r²SCAN phonons and stiffness of the unstrained crystal, in VASP (32 atoms): 9,203 s on 32 vCPUs (Intel Xeon).", "r²SCAN phonons and stiffness of the strained crystal, in VASP (32 atoms): 12,821 s on 32 vCPUs (AMD EPYC).", "PBEsol relaxation of the crystal, in VASP (4 atoms): 192 s on 16 vCPUs (AMD EPYC).", "PBEsol relaxations along the path, in VASP, 2 runs (4 atoms): 352 to 1,364 s each on 16 vCPUs (AMD EPYC).", "RPBE relaxation of the crystal, in VASP (4 atoms): 97 s on 16 vCPUs (AMD EPYC).", "RPBE relaxations along the path, in VASP (4 atoms): 1,172 s on 16 vCPUs (AMD EPYC)."]}